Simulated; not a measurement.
{"material": "Cmcm ScGe₂(021) on Cc BiScO₃(010)", "family": "metals on semiconductors and insulators", "design": {"substrate": "BiScO3", "film": "ScGe2", "fit": 1}, "method": "One abrupt interface between two stoichiometric slabs in vacuum, at 0 K, with the film strained to the substrate. Indices are on the axes of each space group's standard setting. Each crystal was relaxed beforehand in r²SCAN+rVV10 in VASP. The learned potential PET-MAD ranked its faces and endings, and with D3 chose the arrangement, and but for magnetic metals and some other magnets set the film's thinning and inner displacements and each slab's far face, which DFT holds as they are. r²SCAN+rVV10 in our DFT code (PAW, 480 eV, dipole correction) relaxed up to 6 Å on each side of the interface, and the same atoms of each slab alone, for up to three pairs of endings. The values are those of the pair with the highest work of separation less the cost of its two cuts, which is the potential's less what the bare slabs gain in DFT. That pair's bare substrate is then looked up in a table, made once beforehand, of the slabs that this library's calculations relaxed for the same cut of that face. The lowest in the same cell and on the same k-mesh is taken, unless one on another mesh, or in a smaller cell that tiles this one, is clearly lower. Any with more paired anions is passed over. The table's slab is run as it stands, in this cell and on this k-mesh, and here it's 0.09 J/m² lower than the search's own. So the work of separation, the substrate's bare levels and the dipole are that slab's. The bare film is the search's own, and may not be its lowest. The field that carries the joined cell's band edges to the interface is still fitted with the search's own slab. Band edges are those of the unstrained bulk crystals in HSE06, plus any spin–orbit shift, lined up by the atoms' potentials in each slab's middle, and followed to the interface along any field there. The spin–orbit shifts of BiScO₃ are HSE06's own, on that build. They're how far the whole zone's edges move, against the mean potential, when the coupling is turned on.", "check_against_measurements": {"summary": "The barriers were compared with published measurements on 249 pairs, whatever face was measured and with a pair's two barriers related by its measured gap, and were 0.45 eV off for electrons and 0.53 for holes (root mean square), with the largest misses on wide gaps. Their differences between two substrates under one metal beat predicting none, though for electrons only narrowly without the gaps of over 5 eV, but those between two metals on one substrate didn't: they were 0.44 eV off against 0.38, though 70% of those measured at 0.2 eV or more had the right sign. The works were compared with those of 62 pairs, mostly from liquid drops on ceramics or glass and then raised by 28% (the median by which the solid metals' calculated surface energies exceed their liquids' measured surface tensions), and were 0.76 J/m² too high on average, most of all on nitrides, SiC and diamond, and their differences were worse than predicting none (1.04 against 0.54 J/m²). The dipole is unchecked. Where two metals' barriers were calculated to differ by 0.65 eV or more, the measured difference was typically a third of that, so a ranking of metals is the calculation's, and may not hold in real contacts. The 25 electron barriers that were calculated at 0.6 eV or less, with 1.5 eV or more for holes, were 0.5 eV too low on average. About a fifth of the library was added after this comparison: most of its magnets, ordered alloys and semimetals, every crystal of over 24 atoms, and those with Pr, Nd or a noble gas. Eleven electron barriers with those metals, seven of them Cr's, were then 0.77 eV off, or 0.43 without Cr on BN, which was 2.2 eV too low. Three more were stopped unfinished.", "properties": {"electron barrier": {"bar": "missed, with an error in a change of substrate of 0.63 eV, against a bar of 0.40 and 1.31 for predicting no change", "least_change_taken_as_resolved": "0.65 eV"}, "hole barrier": {"bar": "missed, with an error in a change of substrate of 0.80 eV, against a bar of 0.40 and 1.71 for predicting no change", "least_change_taken_as_resolved": "0.8 eV"}}, "failed": {"a barrier's change between two metals on one substrate": "an error of 0.44 eV, against a bar of 0.40 and 0.38 for predicting no change", "work of separation": "an error in a change of 1.04 J/m², against a bar of 0.45 and 0.54 for predicting no change"}}, "known_limit": "Against measurements of liquid metals on crystals with a gap, this method's works of separation did worse than predicting no change. They are those of ideal, clean faces, and can be many times the measured ones, above all on diamond, SiC and nitrides.", "warnings": ["Nothing tests how far the two crystals would react in time, or whether this interface could be grown. Other faces, endings or oxygen contents can give very different values."], "caution": "Some of these results are doubtful; see the notes after them.", "substrate": {"formula": "BiScO3", "space_group": "Cc", "lattice_lengths_A": [9.855, 5.791, 10.05], "face": "(010)", "cells_in_the_ending": 1, "outer_planes_before_relaxing": "O₄, Bi₂O₂ at 0.9 Å, Sc₄ at 1.3 Å, Bi₂O₂ at 1.7 Å", "on_the_relaxed_bare_face": "each element's outermost atom lies at a depth of 0.0 Å for Bi, 0.4 Å for O and 1.5 Å for Sc", "hse06_gap_eV": 3.52, "r2scan_rvv10_gap_without_spin_orbit_coupling_eV": 3.1, "spin_orbit_coupling_included": true, "bare_ionisation_energy_eV": 6.54, "bare_electron_affinity_eV": 3.03}, "film": {"formula": "ScGe2", "space_group": "Cmcm", "lattice_lengths_A": [3.868, 14.955, 3.777], "face": "(021)", "cells_in_the_ending": 1, "outer_planes_before_relaxing": "Ge, Ge at 0.4 Å, Sc at 1.1 Å, Sc at 1.4 Å", "on_the_relaxed_bare_face": "each element's outermost atom lies at a depth of 0.0 Å for Ge and 1.0 Å for Sc", "note": "The lattice lengths are the unstrained crystal's, and the bare levels the strained film's.", "bare_work_function_eV": 4.69}, "fit": "3 cells of ScGe₂(021) on 1 of BiScO₃(010), with [3-12] along [100], in 94.0 Å² and 212 atoms; the film is strained by +0.7% and −3.9% in the plane and +0.7% along its normal", "values": {"electron_barrier_eV": 0.5, "hole_barrier_eV": 3.02, "work_of_separation_J_per_m2": 1.34, "shortest_distance_across_A": 1.87, "interface_dipole_eV": 1.17}, "standard_errors": {}, "definitions": {"electron_barrier_eV": "The substrate's conduction edge less the Fermi level.", "hole_barrier_eV": "The Fermi level less the substrate's valence edge.", "work_of_separation_J_per_m2": "The energy to part the interface into two relaxed slabs, with the film still strained.", "shortest_distance_across_A": "The shortest distance between an atom of the substrate and one of the film.", "interface_dipole_eV": "How far joining raises the film's levels against the substrate's, from where a common vacuum level puts them."}, "search": ["the learned potential PET-MAD, with D3's dispersion, relaxed 32 placings, and has a work of separation of 1.56 J/m² for this one, against its own bare slabs", "BiScO₃ ends, before relaxing and in one cell of its face, in O₄, Bi₂O₂ at 0.9 Å, Sc₄ at 1.3 Å, Bi₂O₂ at 1.7 Å", "ScGe₂ ends, before relaxing and in one cell of its face, in Ge, Ge at 0.4 Å, Sc at 1.1 Å, Sc at 1.4 Å"], "other_endings": [], "bonding": "shortest distance across 1.87 Å (Ge–O, the film's atom first); contacts within 1.17 times their covalent radii and 0.7 Å of both atoms' shortest: Ge–O 3.2 per nm² at 1.87–1.92 Å, Sc–O 5.3 per nm² at 2.05–2.30 Å, Ge–Sc 3.2 per nm² at 2.85–3.01 Å, Ge–Bi 3.2 per nm² at 2.92–3.12 Å", "structure": {"cell_A": [[9.855, 0.0, 0.0], [3.164, 9.539, 0.0], [0.0, 0.0, 48.0]], "symbols": "O O O O O O Bi Bi Sc Sc Sc Sc Bi Bi O O O O O O O O O O O O Bi Bi Sc Sc Sc Sc Bi Bi O O O O O O O O O O O O Bi Bi Sc Sc Sc Sc Bi Bi O O O O O O O O O O O O Bi Bi Sc Sc Sc Sc Bi Bi O O O O O O O O O O O O Bi Bi Sc Sc Sc Sc Bi Bi O O O O O O O O O O O O Bi Bi Sc Sc Sc Sc Bi Bi O O O O O O O O O O O O Bi Bi Sc Sc Sc Sc Bi Bi O O O O O O Ge Ge Sc Sc Ge Ge Ge Ge Sc Sc Ge Ge Ge Ge Sc Sc Ge Ge Ge Ge Sc Sc Ge Ge Ge Ge Sc Sc Ge Ge Ge Ge Sc Sc Ge Ge Ge Ge Sc Sc Ge Ge Ge Ge Sc Sc Ge Ge Ge Ge Sc Sc Ge Ge Ge Ge Sc Sc Ge Ge Ge Ge Sc Sc Ge Ge Ge Ge Sc Sc Ge Ge", "substrate_atoms": 140, "positions_from_the_learned_potential_A": [[7.74, 7.41, 7.22], [2.59, 7.51, 7.27], [5.26, 9.18, 7.58], [6.7, 0.19, 7.55], [3.4, 2.34, 8.01], [6.53, 4.52, 8.26], [7.87, 9.28, 8.06], [4.43, 7.35, 8.1], [4.74, 3.57, 8.73], [7.9, 6.06, 8.59], [1.8, 1.29, 8.66], [11.24, 8.62, 8.4], [7.83, 2.64, 8.81], [11.28, 4.93, 8.93], [9.55, 0.69, 8.91], [10.02, 6.95, 9.0], [3.65, 4.88, 9.74], [9.03, 4.47, 9.41], [5.85, 2.31, 9.81], [1.3, 2.96, 9.92], [3.16, 7.68, 10.0], [7.55, 7.34, 10.16], [10.59, 9.2, 10.42], [2.15, 0.26, 10.38], [8.32, 2.32, 10.97], [11.11, 5.44, 11.05], [9.8, 0.09, 10.97], [9.66, 7.33, 11.11], [9.81, 3.66, 11.38], [3.26, 6.06, 11.42], [6.54, 1.27, 11.47], [6.41, 8.46, 11.5], [3.12, 2.5, 11.75], [6.53, 4.78, 11.84], [4.63, 0.48, 11.86], [5.16, 6.8, 11.89], [8.57, 4.82, 12.65], [3.68, 4.45, 12.67], [1.12, 2.53, 12.68], [6.08, 2.87, 12.73], [7.66, 7.64, 13.06], [2.7, 7.3, 13.1], [5.27, 9.22, 13.11], [6.99, 0.05, 13.14], [3.53, 2.05, 13.94], [6.17, 5.29, 13.94], [4.95, 0.03, 13.99], [4.72, 7.3, 14.01], [4.84, 3.66, 14.31], [8.11, 6.05, 14.33], [1.6, 1.28, 14.35], [11.35, 8.43, 14.37], [8.06, 2.53, 14.67], [1.6, 4.8, 14.69], [9.52, 0.52, 14.74], [10.04, 6.82, 14.74], [3.64, 4.82, 15.55], [8.61, 4.45, 15.57], [6.05, 2.53, 15.58], [1.15, 2.87, 15.62], [2.73, 7.64, 15.96], [7.63, 7.3, 16.0], [10.19, 9.22, 16.01], [2.06, 0.05, 16.03], [8.46, 2.05, 16.84], [11.1, 5.29, 16.84], [0.02, 0.03, 16.89], [9.65, 7.3, 16.9], [9.77, 3.66, 17.21], [3.18, 6.05, 17.23], [6.53, 1.28, 17.25], [6.43, 8.43, 17.27], [3.14, 2.53, 17.57], [6.53, 4.8, 17.59], [4.59, 0.52, 17.63], [5.11, 6.82, 17.64], [8.57, 4.82, 18.44], [3.68, 4.45, 18.46], [1.12, 2.53, 18.47], [6.08, 2.87, 18.52], [7.66, 7.64, 18.85], [2.7, 7.3, 18.89], [5.27, 9.22, 18.91], [6.99, 0.05, 18.93], [3.53, 2.05, 19.73], [6.17, 5.29, 19.74], [4.95, 0.03, 19.78], [4.72, 7.3, 19.8], [4.84, 3.66, 20.1], [8.11, 6.05, 20.12], [1.6, 1.28, 20.14], [11.35, 8.43, 20.16], [8.06, 2.53, 20.47], [1.6, 4.8, 20.48], [9.52, 0.52, 20.53], [10.04, 6.82, 20.53], [3.64, 4.82, 21.34], [8.61, 4.45, 21.36], [6.05, 2.53, 21.37], [1.15, 2.87, 21.41], [2.75, 7.61, 21.73], [7.63, 7.23, 21.87], [10.27, 9.18, 21.85], [2.08, 0.05, 21.82], [8.44, 2.08, 22.67], [11.1, 5.3, 22.64], [3.18, 9.52, 22.67], [9.69, 7.24, 22.67], [9.75, 3.68, 22.97], [3.19, 6.08, 23.04], [6.48, 1.23, 22.94], [6.43, 8.46, 23.02], [3.07, 2.56, 23.28], [6.45, 4.83, 23.3], [4.66, 0.39, 23.42], [5.13, 6.81, 23.39], [8.51, 4.82, 24.2], [3.8, 4.4, 24.2], [1.1, 2.6, 24.28], [6.15, 2.83, 24.3], [7.24, 7.61, 24.93], [2.71, 7.47, 24.57], [5.14, 9.31, 24.63], [7.19, 0.33, 24.81], [3.52, 1.98, 25.41], [6.13, 5.2, 25.5], [4.85, 0.13, 25.71], [5.04, 7.32, 25.61], [4.83, 3.58, 25.87], [8.2, 5.97, 25.85], [1.52, 1.33, 25.8], [11.44, 8.47, 25.8], [7.9, 2.34, 25.66], [11.68, 5.51, 26.48], [9.53, 0.5, 26.47], [9.97, 7.02, 25.94], [3.61, 3.93, 27.51], [8.26, 4.29, 27.2], [6.11, 2.14, 26.86], [0.95, 2.51, 27.72], [5.71, 0.74, 40.78], [8.6, 2.89, 40.28], [8.6, 7.68, 39.77], [8.15, 0.12, 39.43], [10.42, 1.81, 38.81], [5.52, 0.61, 38.31], [7.43, 2.01, 37.44], [7.78, 7.06, 36.98], [10.0, 8.7, 36.31], [9.61, 1.19, 35.95], [7.38, 9.18, 35.31], [6.85, 1.56, 34.92], [8.72, 2.95, 33.99], [9.13, 8.04, 33.61], [8.21, 0.2, 32.94], [6.5, 8.56, 32.6], [5.59, 0.65, 32.15], [8.28, 2.58, 31.42], [7.78, 7.1, 30.61], [10.81, 9.1, 30.0], [9.85, 0.74, 28.49], [4.92, 0.08, 29.61], [7.03, 1.75, 28.69], [9.9, 4.13, 28.08], [3.48, 3.92, 40.78], [6.37, 6.07, 40.28], [3.21, 1.32, 39.77], [5.92, 3.3, 39.43], [8.19, 4.99, 38.81], [3.29, 3.79, 38.31], [5.2, 5.19, 37.44], [2.39, 0.7, 36.98], [4.61, 2.34, 36.31], [7.38, 4.37, 35.95], [1.99, 2.82, 35.31], [4.62, 4.74, 34.92], [6.49, 6.13, 33.99], [3.74, 1.69, 33.61], [6.0, 3.34, 32.95], [1.11, 2.13, 32.52], [3.33, 3.75, 32.06], [5.97, 5.69, 31.54], [2.32, 0.6, 30.45], [5.21, 2.74, 30.25], [7.41, 4.46, 29.36], [2.6, 2.95, 29.12], [4.73, 4.79, 28.83], [7.41, 7.36, 28.15], [11.11, 7.1, 40.78], [4.14, 9.25, 40.28], [10.83, 4.5, 39.77], [3.69, 6.48, 39.43], [5.96, 8.17, 38.81], [10.92, 6.97, 38.31], [2.97, 8.37, 37.44], [10.01, 3.88, 36.98], [2.38, 5.52, 36.31], [5.15, 7.55, 35.95], [9.61, 6.0, 35.31], [12.25, 7.92, 34.92], [4.26, 9.31, 33.99], [11.36, 4.87, 33.61], [3.72, 6.49, 32.92], [8.74, 5.36, 32.57], [10.95, 7.02, 32.02], [3.6, 8.88, 31.43], [10.23, 4.03, 30.63], [2.83, 5.7, 30.27], [5.05, 7.39, 29.64], [10.05, 6.54, 29.34], [2.57, 7.54, 28.49], [5.91, 9.48, 27.99]], "relaxed_positions_A": [[7.74, 7.41, 7.22], [2.59, 7.51, 7.27], [5.26, 9.18, 7.58], [6.7, 0.19, 7.55], [3.4, 2.34, 8.01], [6.53, 4.52, 8.26], [7.87, 9.28, 8.06], [4.43, 7.35, 8.1], [4.74, 3.57, 8.73], [7.9, 6.06, 8.59], [1.8, 1.29, 8.66], [11.24, 8.62, 8.4], [7.83, 2.64, 8.81], [11.28, 4.93, 8.93], [9.55, 0.69, 8.91], [10.02, 6.95, 9.0], [3.65, 4.88, 9.74], [9.03, 4.47, 9.41], [5.85, 2.31, 9.81], [1.3, 2.96, 9.92], [3.16, 7.68, 10.0], [7.55, 7.34, 10.16], [10.59, 9.2, 10.42], [2.15, 0.26, 10.38], [8.32, 2.32, 10.97], [11.11, 5.44, 11.05], [9.8, 0.09, 10.97], [9.66, 7.33, 11.11], [9.81, 3.66, 11.38], [3.26, 6.06, 11.42], [6.54, 1.27, 11.47], [6.41, 8.46, 11.5], [3.12, 2.5, 11.75], [6.53, 4.78, 11.84], [4.63, 0.48, 11.86], [5.16, 6.8, 11.89], [8.57, 4.82, 12.65], [3.68, 4.45, 12.67], [1.12, 2.53, 12.68], [6.08, 2.87, 12.73], [7.66, 7.64, 13.06], [2.7, 7.3, 13.1], [5.27, 9.22, 13.11], [6.99, 0.05, 13.14], [3.53, 2.05, 13.94], [6.17, 5.29, 13.94], [4.95, 0.03, 13.99], [4.72, 7.3, 14.01], [4.84, 3.66, 14.31], [8.11, 6.05, 14.33], [1.6, 1.28, 14.35], [11.35, 8.43, 14.37], [8.06, 2.53, 14.67], [1.6, 4.8, 14.69], [9.52, 0.52, 14.74], [10.04, 6.82, 14.74], [3.64, 4.82, 15.55], [8.61, 4.45, 15.57], [6.05, 2.53, 15.58], [1.15, 2.87, 15.62], [2.73, 7.64, 15.96], [7.63, 7.3, 16.0], [10.19, 9.22, 16.01], [2.06, 0.05, 16.03], [8.46, 2.05, 16.84], [11.1, 5.29, 16.84], [0.02, 0.03, 16.89], [9.65, 7.3, 16.9], [9.77, 3.66, 17.21], [3.18, 6.05, 17.23], [6.53, 1.28, 17.25], [6.43, 8.43, 17.27], [3.14, 2.53, 17.57], [6.53, 4.8, 17.59], [4.59, 0.52, 17.63], [5.11, 6.82, 17.64], [8.57, 4.82, 18.44], [3.68, 4.45, 18.46], [1.12, 2.53, 18.47], [6.08, 2.87, 18.52], [7.66, 7.64, 18.85], [2.7, 7.3, 18.89], [5.27, 9.22, 18.91], [6.99, 0.05, 18.93], [3.53, 2.05, 19.73], [6.17, 5.29, 19.74], [4.95, 0.03, 19.78], [4.72, 7.3, 19.8], [4.84, 3.66, 20.1], [8.11, 6.05, 20.12], [1.6, 1.28, 20.14], [11.35, 8.43, 20.16], [8.06, 2.53, 20.47], [1.6, 4.8, 20.48], [9.52, 0.52, 20.53], [10.04, 6.82, 20.53], [3.64, 4.82, 21.34], [8.61, 4.45, 21.36], [6.05, 2.53, 21.37], [1.15, 2.87, 21.41], [2.81, 7.62, 21.65], [7.63, 7.27, 21.82], [10.3, 9.18, 21.88], [2.08, 0.03, 21.81], [8.43, 2.08, 22.62], [11.08, 5.31, 22.6], [3.18, 9.51, 22.67], [9.67, 7.25, 22.68], [9.73, 3.67, 23.0], [3.18, 6.1, 23.03], [6.53, 1.28, 23.03], [6.43, 8.45, 23.05], [3.11, 2.59, 23.28], [6.47, 4.78, 23.35], [4.68, 0.37, 23.43], [5.1, 6.82, 23.41], [8.51, 4.83, 24.2], [3.64, 4.46, 24.24], [1.1, 2.54, 24.2], [5.91, 2.86, 24.19], [7.24, 7.53, 24.93], [2.58, 7.51, 24.43], [5.19, 9.3, 24.65], [7.1, 0.31, 24.94], [3.43, 2.0, 25.39], [6.13, 5.16, 25.54], [4.82, 0.24, 25.7], [5.11, 7.3, 25.62], [4.77, 3.59, 25.85], [8.19, 5.94, 25.87], [1.48, 1.34, 25.77], [11.4, 8.41, 25.79], [7.81, 2.17, 26.26], [11.67, 5.44, 26.43], [9.6, 0.37, 26.43], [9.98, 6.92, 25.93], [3.57, 3.99, 27.55], [8.25, 4.29, 27.35], [5.75, 2.08, 26.79], [0.9, 2.48, 27.72], [5.83, 0.81, 40.88], [8.71, 2.95, 40.38], [8.71, 7.75, 39.87], [8.26, 0.19, 39.53], [10.54, 1.87, 38.91], [5.64, 0.68, 38.41], [7.55, 2.08, 37.54], [7.89, 7.13, 37.08], [10.12, 8.77, 36.41], [9.72, 1.26, 36.05], [7.49, 9.25, 35.41], [6.96, 1.63, 35.02], [8.83, 3.02, 34.09], [9.24, 8.11, 33.71], [8.31, 0.26, 33.06], [6.6, 8.63, 32.66], [5.73, 0.69, 32.14], [8.41, 2.67, 31.52], [7.88, 7.21, 30.69], [10.8, 9.07, 30.25], [9.94, 0.6, 28.44], [5.02, 0.17, 29.56], [7.47, 1.75, 29.15], [9.93, 4.12, 28.13], [3.6, 3.99, 40.88], [6.48, 6.13, 40.38], [3.32, 1.39, 39.87], [6.03, 3.37, 39.53], [8.3, 5.05, 38.91], [3.41, 3.86, 38.41], [5.32, 5.26, 37.54], [2.5, 0.77, 37.08], [4.72, 2.41, 36.41], [7.49, 4.44, 36.05], [2.1, 2.89, 35.41], [4.73, 4.81, 35.02], [6.6, 6.2, 34.09], [3.85, 1.75, 33.71], [6.08, 3.41, 32.98], [1.19, 2.17, 32.59], [3.41, 3.78, 32.09], [6.07, 5.8, 31.63], [2.44, 0.65, 30.47], [5.27, 2.8, 30.28], [7.39, 4.6, 29.39], [2.62, 3.0, 29.15], [4.74, 4.83, 28.81], [7.53, 7.38, 28.24], [11.22, 7.17, 40.88], [4.25, 9.31, 40.38], [10.95, 4.57, 39.87], [3.8, 6.55, 39.53], [6.07, 8.23, 38.91], [11.03, 7.04, 38.41], [3.08, 8.44, 37.54], [10.12, 3.95, 37.08], [2.49, 5.59, 36.41], [5.26, 7.62, 36.05], [9.72, 6.07, 35.41], [12.36, 7.99, 35.02], [4.37, 9.38, 34.09], [11.47, 4.93, 33.71], [3.82, 6.56, 32.97], [8.84, 5.41, 32.61], [11.06, 7.07, 32.12], [3.67, 8.98, 31.47], [10.36, 4.09, 30.7], [2.96, 5.78, 30.34], [5.13, 7.45, 29.71], [10.16, 6.54, 29.42], [2.63, 7.42, 28.41], [5.95, 9.49, 28.05]], "largest_force_eV_per_A": 0.075}, "notes_on_the_results": {"warnings": ["The joined cell has rearranged, moving an atom of Sc in ScGe₂ by 1.4 Å, and another search could end elsewhere.", "The crystals have begun to react or mix, and the values include that. These atoms have lost at least half of their shortest bonds to their own crystal, and are bonded to the other: 1 O of BiScO₃ (from Bi to Ge).", "Alone, the slab of BiScO₃ has rearranged, moving an atom of Bi by 1.4 Å. Its bare levels are that slab's, and the work is measured against it.", "The method joins the film to the table's slab again only where under 0.5 J/m² of work is left, so this joined cell is the search's own, and may not be the lowest. A lower one would have a higher work, and could have another line-up and dipole.", "The comparison with measurements had each search's own bare slabs and joined cell, so it doesn't test a work that is found this way.", "The comparison with measurements had no search of the whole zone, and took every spin–orbit shift from r²SCAN, so it doesn't test how the edges of BiScO₃ are found here."]}, "run_times": ["structure search with the learned potential PET-MAD and D3 (212 atoms): 812 s on 16 vCPUs (AMD EPYC).", "r²SCAN+rVV10 potentials and edges of a bulk crystal in our DFT code (20 atoms): 12 s on 16 vCPUs (AMD EPYC).", "HSE06 band edges of a bulk crystal in our DFT code (20 atoms): 8 s on 60 vCPUs (AMD EPYC).", "r²SCAN+rVV10 relaxation of a slab in our DFT code, 3 runs (72 to 212 atoms): 118 to 1,508 s each on 16 vCPUs (Intel Xeon).", "r²SCAN+rVV10 single point of a slab in our DFT code (212 atoms): 285 s on 60 vCPUs (AMD EPYC).", "r²SCAN+rVV10 single point of a slab in our DFT code, 2 runs (72 to 140 atoms): 65 to 531 s each on 16 vCPUs (Intel Xeon).", "r²SCAN+rVV10 single point of the table's slab in our DFT code (140 atoms): 225 s on 16 vCPUs (AMD EPYC).", "HSE06 band edges of BiScO₃, at listed points and over the zone, in our DFT code (20 atoms): 48 s on 16 vCPUs (Intel Xeon).", "HSE06 band edges of BiScO₃ over the zone, without and with spin–orbit coupling, each started from r²SCAN, in our DFT code (20 atoms): 552 s on 16 vCPUs (Intel Xeon)."]}